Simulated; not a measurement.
{"property": "segregation of a dopant, solute or vacancy to a planar fault", "host": "RuAl", "host_structure": "B2", "fault": "antiphase boundary on (1 1 2), with a shift of 1/2[1 1 -1]", "guest": "Si on a site of Al", "series": ["Guests on sites of Al at the antiphase boundary on (1 1 2), with a shift of 1/2[1 1 -1] in B2 RuAl"], "definition": "A segregation energy is that of the cell with the guest at a site, less that with it at the reference, 11.6 Å from the fault's middle. A negative one means that the fault binds the guest. As the clean fault relaxed, its two sides moved 0.5 Å sideways from the ideal structure's.", "method": "r²SCAN, with plane waves and PAW, in a fixed periodic cell of 160 sites, in which the faults lie 24 Å apart and the guest 8.4 Å from its images. The learned potential PET-MAD, which knows no charge, relaxed 15 starts, with the guest or its neighbours pushed off each site. r²SCAN relaxed every atom, from each ideal site, keeping each start's symmetry. The plane waves faded out smoothly about a cutoff of 450 eV, with Gaussian smearing of 0.2 eV, and energies are taken to zero width. It was relaxed on 3×3×1 k-points, and its energy is on 9×7×2. The DFT code's search for lower electronic states ran on each final structure, on the coarser mesh, and included magnetic ones. PBEsol and RPBE repeated the main sites as single points on r²SCAN's structures, at 360 and 360 eV. The structures were scaled by 0.998 for PBEsol and 1.013 for RPBE, which brings the pure host to that functional's own volume. There is no spin–orbit coupling, and no vibration or temperature. Neighbours are listed out to 3.15 Å, or to 1.22 times the nearest one's distance if that is more.", "known_errors": "These segregation energies haven't been checked against measurements. Wider or longer cells, or denser k-meshes, moved the energies of ten substitutional solutes in nonmagnetic elemental metals by 0.005 eV (5%) on average, and at most by 0.02. Larger cells weren't tried in compounds. A search with three times the starts and no symmetry changed one of 13 cases drawn at random, none of them an interstitial, by over 0.01 eV. That was Ni in TiN, by 0.06, which can leave its site in several directions. A metal's expansion is an estimate, corrected by the finer mesh's stress and a guessed stiffness, and can differ by 0.05 Å from its relaxed structure's.", "segregation_energy_on_the_site_nearest_the_fault's_middle_eV": {"r2SCAN": 0.263, "PBEsol": 0.212, "RPBE": 0.151}, "agreement": "The methods agree on the sign. They span 0.112, or 54% of their mean size.", "lowest_site_near_the_fault": {"height_ang": -3.09, "segregation_energy_eV": {"r2SCAN": 0.209, "PBEsol": 0.187, "RPBE": 0.183}}, "sites": [{"height_ang": -0.69, "segregation_energy_eV": {"r2SCAN": 0.263, "PBEsol": 0.212, "RPBE": 0.151}, "r2SCAN": {"without_the_guest": {"neighbours_ang": "1 Ru at 2.486, 2 Ru at 2.511, 1 Ru at 2.580, 1 Ru at 2.591, 2 Al at 2.611, 1 Ru at 2.814, 3 Al at 2.938, 1 Al at 2.968", "bader_charge_e": 1.97}, "neighbours_ang": "1 Ru at 2.385, 2 Ru at 2.443, 1 Ru at 2.518, 1 Ru at 2.576, 2 Al at 2.589, 1 Ru at 2.753, 2 Al at 2.915, 1 Al at 2.958, 1 Al at 3.059", "move_off_the_site_ang": 0.1, "bader_charge_e": 0.24, "segregation_on_the_coarser_mesh_eV": 0.242}}, {"height_ang": -1.89, "segregation_energy_eV": {"r2SCAN": 0.264, "PBEsol": 0.245, "RPBE": 0.214}, "r2SCAN": {"without_the_guest": {"neighbours_ang": "2 Ru at 2.516, 1 Ru at 2.557, 1 Ru at 2.589, 1 Ru at 2.594, 2 Ru at 2.650, 1 Al at 2.876, 1 Ru at 2.903, 2 Al at 2.937, 1 Al at 2.968, 2 Al at 3.023", "bader_charge_e": 2.05}, "neighbours_ang": "2 Ru at 2.440, 1 Ru at 2.457, 1 Ru at 2.532, 1 Ru at 2.544, 2 Ru at 2.644, 1 Al at 2.867, 1 Ru at 2.935, 2 Al at 2.995, 2 Al at 3.021, 1 Al at 3.049", "move_off_the_site_ang": 0.07, "bader_charge_e": 0.5, "segregation_on_the_coarser_mesh_eV": 0.252}}, {"height_ang": -3.09, "segregation_energy_eV": {"r2SCAN": 0.209, "PBEsol": 0.187, "RPBE": 0.183}, "r2SCAN": {"without_the_guest": {"neighbours_ang": "1 Ru at 2.551, 2 Ru at 2.568, 1 Ru at 2.580, 1 Ru at 2.589, 1 Ru at 2.643, 2 Ru at 2.648, 1 Al at 2.940, 1 Al at 2.945, 2 Al at 2.952, 2 Al at 3.023", "bader_charge_e": 2.1}, "neighbours_ang": "1 Ru at 2.476, 2 Ru at 2.498, 1 Ru at 2.515, 1 Ru at 2.537, 1 Ru at 2.611, 2 Ru at 2.618, 1 Al at 2.950, 2 Al at 2.975, 1 Al at 2.995, 2 Al at 3.070", "move_off_the_site_ang": 0.03, "bader_charge_e": 0.55, "segregation_on_the_coarser_mesh_eV": 0.206}}, {"height_ang": -10.35, "segregation_energy_eV": {"r2SCAN": -0.006}, "r2SCAN": {"without_the_guest": {"neighbours_ang": "8 Ru at 2.583, 3 Al at 2.982, 3 Al at 2.985", "bader_charge_e": 2.12}, "neighbours_ang": "4 Ru at 2.524, 4 Ru at 2.528, 1 Al at 3.013, 3 Al at 3.019, 2 Al at 3.023", "move_off_the_site_ang": 0.0, "bader_charge_e": 0.58, "segregation_on_the_coarser_mesh_eV": -0.003}}, {"height_ang": -11.57, "role": "the reference", "stands_at_eV": 0.0, "r2SCAN": {"without_the_guest": {"neighbours_ang": "8 Ru at 2.583, 5 Al at 2.982, 1 Al at 2.985", "bader_charge_e": 2.12}, "neighbours_ang": "5 Ru at 2.525, 3 Ru at 2.528, 1 Al at 3.014, 5 Al at 3.020", "move_off_the_site_ang": 0.0, "bader_charge_e": 0.58}}], "relaxation_volume_at_the_reference_from_the_cell's_pressure_r2SCAN_ang3": -2.3, "clean_fault_r2SCAN": {"energy_mJ_per_m2": 942, "expansion_along_the_normal_ang": 0.1, "volume_for_each_site_ang3": 13.33}, "perfect_crystal_r2SCAN": {"space_group": "Pm-3m (221)", "unstrained_cell_to_which_the_indices_refer": {"a_ang": 2.983, "b_ang": 2.983, "c_ang": 2.983, "alpha": 90.0, "beta": 90.0, "gamma": 90.0}, "bulk_modulus_at_fixed_shape_and_sites_GPa": 220}, "structures_r2SCAN": {"about": "The atoms are those nearest the guest, in Å from it, with z along the fault's normal.", "cell_ang": [[8.438, 0.0, 0.0], [0.0, 10.334, 0.0], [0.0, -1.344, 24.459]], "at_a_height_of_-0.69_ang": ["Si 0.000 0.000 0.000", "Ru 0.000 0.802 -2.246", "Ru 2.059 -0.948 -0.911", "Ru -2.059 -0.948 -0.911", "Ru 0.000 2.514 0.131", "Ru 0.000 -2.571 0.163", "Al 2.092 0.250 1.504", "Al -2.092 0.250 1.504", "Ru 0.000 1.188 2.484", "Al 2.126 1.619 -1.163", "Al -2.126 1.619 -1.163", "Al 0.000 -1.776 -2.365", "Al 0.000 -1.388 2.726", "Ru 2.120 -2.336 1.438", "Ru -2.120 -2.336 1.438", "Ru 2.108 2.845 1.420", "Ru -2.108 2.845 1.420", "Al 2.106 -0.059 -3.509", "Al -2.106 -0.059 -3.509", "Al 0.000 3.405 -2.351", "Al 4.219 -0.046 0.039", "Al 2.106 -3.558 -1.143", "Al -2.106 -3.558 -1.143", "Ru 2.107 -0.597 3.840", "Ru -2.107 -0.597 3.840", "Al 0.000 3.785 2.717", "Ru 0.000 -3.966 2.509"], "at_the_reference": ["Si 0.000 0.000 0.000", "Ru 0.000 -0.840 2.379", "Ru 0.000 0.844 -2.379", "Ru -2.065 -0.837 -1.190", "Ru 2.065 -0.837 -1.190", "Ru 0.000 -2.527 0.003", "Ru 0.000 2.528 0.001", "Ru -2.065 0.843 1.190", "Ru 2.065 0.843 1.190", "Al 0.000 -1.742 -2.459", "Al -2.136 -1.743 1.230", "Al 2.136 -1.743 1.230", "Al 0.000 1.746 2.464", "Al -2.136 1.749 -1.231", "Al 2.136 1.749 -1.231", "Al -2.103 -3.431 -1.214", "Al 2.103 -3.431 -1.214", "Al -2.103 0.006 3.641", "Al 2.103 0.006 3.641", "Al -2.103 0.003 -3.642", "Al 0.000 3.437 -2.425", "Al 0.000 -3.433 2.429", "Al 2.103 0.003 -3.642", "Al -2.103 3.437 1.213", "Al 2.103 3.437 1.213", "Al 4.219 0.001 0.000"]}, "run_times": ["r²SCAN relaxation of the perfect crystal, in the DFT code (2 atoms): 15 s on 8 vCPUs (AMD EPYC).", "a search of a boundary's structures on the learned potential PET-MAD (40 atoms): 31 s on 16 vCPUs (Intel Xeon).", "r²SCAN relaxation of a fault, with single points of it and of the perfect crystal, in the DFT code (40 atoms): 887 s on 16 vCPUs (AMD EPYC).", "a search of a guest's sites and forms on the learned potential PET-MAD (160 atoms): 38 s on 16 vCPUs (Intel Xeon).", "r²SCAN runs of the wide cell without a guest, in the DFT code, 2 runs (160 atoms): 278 to 447 s each on 16 vCPUs (AMD EPYC, Intel Xeon).", "r²SCAN relaxation and single point of a guest at one site, in the DFT code, 5 runs (160 atoms): 1,347 to 2,768 s each on 16 vCPUs (Intel Xeon).", "PBEsol search for the perfect crystal's volume, in the DFT code (2 atoms): 6 s on 8 vCPUs (AMD EPYC).", "PBEsol single points on r²SCAN's structures, in the DFT code, 4 runs (160 atoms): 331 to 1,473 s each on 16 vCPUs (AMD EPYC, Intel Xeon).", "RPBE search for the perfect crystal's volume, in the DFT code (2 atoms): 9 s on 8 vCPUs (AMD EPYC).", "RPBE single points on r²SCAN's structures, in the DFT code, 4 runs (160 atoms): 291 to 730 s each on 16 vCPUs (AMD EPYC, AMD EPYC 9R45, Intel Xeon)."]}